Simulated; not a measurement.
{"formula": "La2YTaO7", "space_group": "Cmcm", "property": "orbital make-up of the electronic states", "method": {"name": "r²SCAN, with Löwdin's projections of the states", "program": "our DFT code", "known_error": "In our tests on 61 crystals, our DFT code and VASP agreed within 0.05 eV on a centre and 1 point on a share nine times in ten, but another choice of orbitals often changes a share by 10 to 60% of itself, and typically moves a centre by 0.1 eV, or by 0.3 for an early metal's d and 0.7 for a metal's p."}, "notes": ["Our DFT code projects the states on free atoms' orbitals, made orthogonal by Löwdin's method, and our own script averages over energy, so counts and shares are approximate.", "A shell's centre is the mean energy of the middle 80% of its filled states, over all its element's atoms, and its marks are the means around their 10% and 90% points. Its count includes its share of the bonds, so a formally empty shell has one too.", "What a shell has below the lowest energy that is counted, as in the 2s bands of N, O and F, is left out, so its count can be short.", "Energies are from the valence-band top, and states are counted down to −12 eV. A shell may have gaps between its marks, so its centre is a mean and needn't be a level. Weight in a distant band can pull a mark far out, and the centre too.", "The shares of the highest filled and the lowest empty state are means over any states that are degenerate with them. Those within 0.3 eV can differ, since a flatter band nearby can outweigh that state.", "The rest of the states lies in shells that aren't named, such as most elements' outer s, or in no orbital, as between the atoms. Most metals' empty p shells aren't projected on, so their neighbours' counts and shares take in part of that weight.", "The d shells of La and Y are wide enough to take in part of the neighbours' states, so their weight in the filled states can be too high.", "The f shell of La is empty in the free atom, so its count is mixed in from other states, and its weight in the filled states depends much on the projection.", "r²SCAN puts the empty f levels of La too low, so their share of the lowest empty states can be too high.", "These states are calculated without spin–orbit coupling, which would split Ta 5d.", "The remaining notes are on the crystal's structure and ground state.", "In a wide-gap oxide of Ti, V, Nb, Ta, Mo or W, the gap in r²SCAN is typically 0 to 15% below the measured edge of absorption, by our tests."], "values": {"filled_shells": {"La 5d": {"electrons_per_atom": 1.1, "centre_eV": -2.53, "lower_mark_eV": -4.0, "upper_mark_eV": -1.1}, "La 4f": {"electrons_per_atom": 0.2, "centre_eV": -1.36, "lower_mark_eV": -3.2, "upper_mark_eV": -0.3}, "Y 4d": {"electrons_per_atom": 1.1, "centre_eV": -2.18, "lower_mark_eV": -3.3, "upper_mark_eV": -0.9}, "Ta 5d": {"electrons_per_atom": 2.3, "centre_eV": -3.76, "lower_mark_eV": -4.8, "upper_mark_eV": -2.2}, "O 2p": {"electrons_per_atom": 4.8, "centre_eV": -2.01, "lower_mark_eV": -3.9, "upper_mark_eV": -0.6}}, "shares_within_0.3_eV_of_the_valence_band_top_percent": {"O 2p": 89, "La 4f": 3, "La 5d": 2, "Y 4d": 1, "the rest": 5}, "shares_within_0.3_eV_of_the_conduction_band_bottom_percent": {"Ta 5d": 67, "O 2p": 14, "La 5d": 8, "La 4f": 6, "Y 4d": 2, "the rest": 4}, "shares_of_the_highest_filled_state_percent": {"O 2p": 89, "La 4f": 5, "La 5d": 1, "the rest": 4}, "shares_of_the_lowest_empty_state_percent": {"Ta 5d": 77, "O 2p": 11, "La 5d": 5, "La 4f": 4, "the rest": 2}}, "structure": {"cell": {"a": 7.59, "b": 11.022, "c": 7.685}, "sites": [["La", "8g", 0.2345, 0.2666, 0.25], ["Y", "4a", 0, 0, 0], ["Ta", "4b", 0, 0.5, 0], ["O", "4c", 0, 0.1272, 0.25], ["O", "4c", 0, 0.4479, 0.25], ["O", "4c", 0, 0.88, 0.25], ["O", "16h", 0.1932, 0.3803, 0.5274]], "relaxed_in": "r²SCAN", "starting_structure": "a guess, made by putting other elements into another crystal's structure, and relaxing or resizing it with learned potentials"}, "ground_state": {"method": "r²SCAN", "program": "our DFT code", "energy_above_hull_meV_per_atom": 79, "magnetic_order": "none"}, "run_times": {"this_property": ["Our DFT code, r²SCAN single point with density of states (22 atoms, 4×4×4 k-mesh, 648-point k-mesh for the density of states): 51 s on 16 vCPUs (AMD EPYC)."]}}